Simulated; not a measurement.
{"formula": "Fr2Ag2TiSe4", "space_group": "C222", "property": "Bader charges", "method": {"name": "r²SCAN+rVV10, with Bader's analysis of the density", "program": "our DFT code", "known_error": "In our tests on over 100 crystals, our DFT code's and VASP's mean charges of an element differed by 0.01 e in the median, and by about 0.3 e at most, in perchlorates, where our DFT code's match a calculation with all the electrons."}, "notes": ["A Bader charge is not an oxidation state: in a salt it's usually smaller, and in an alloy it also counts how the atoms share the space.", "Our own script averages the atoms' charges, and gives any maximum of the density on a bond between two like atoms of a non-metal or metalloid to those atoms.", "The values leave out spin–orbit coupling.", "The remaining notes are on the crystal's structure and ground state.", "Nearly all the compounds of Fr from which the hull is built are copies of like elements' compounds, so a missing competing phase is likelier than usual.", "r²SCAN+rVV10 puts Cu's and Ag's filled d levels too high, so such a compound's gap is typically 0.6 to 1.1 eV too narrow, and can close."], "values": {"mean_charges_e": {"Fr": 0.8, "Ag": 0.23, "Ti": 1.64, "Se": -0.93}, "mean_basin_volumes_Å3": {"Fr": 40.7, "Ag": 23.1, "Ti": 10.7, "Se": 35.0}}, "structure": {"cell": {"a": 6.239, "b": 14.368, "c": 6.213}, "sites": [["Fr", "4k", 0.25, 0.25, 0.2725], ["Ag", "2a", 0, 0, 0], ["Ag", "2c", 0.5, 0, 0.5], ["Ti", "2b", 0, 0.5, 0], ["Se", "8l", 0.2219, 0.3993, 0.7801]], "relaxed_in": "r²SCAN+rVV10", "starting_structure": "a guess, made by putting other elements into another crystal's structure, with its cell estimated from like compounds, by learned potentials and a fit to DFT's volumes"}, "ground_state": {"method": "r²SCAN+rVV10", "program": "our DFT code", "energy_above_hull_meV_per_atom": 0, "magnetic_order": "none"}, "run_times": {"this_property": ["Our DFT code, r²SCAN+rVV10 single point with Bader charges (9 atoms, 144 k-points): 2.5 min on 4 vCPUs (Intel Xeon)."]}}